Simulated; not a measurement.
{"series": "Adsorption of H2S on amorphous Al₂O₃, beyond DFT", "what_changes": "how the surface is ended", "about": "These values are gathered from the members' own records, and the series may have further members that aren't given here. A pair of members is compared in the methods that have both. The methods disagree on it if two put it in opposite orders, each by more than any stated margin, and it's otherwise too close to tell if one is within that margin. Signs are counted likewise. A percentage is null where the mean size is within the margin. Agreement between methods doesn't show that they're right.", "quantities": [{"quantity": "adsorption energy, in eV", "methods_and_checks": ["Plane-wave PAW DFT, with one adsorbate in a periodic slab's cell. A learned potential proposed the poses, r²SCAN+rVV10 relaxed the best, and the other functionals took its lowest structure, which they relaxed again on metals and left as it was elsewhere, so another form may be lower in them. Each value is for the lowest structure found in which the adsorbate stays whole, counted from the clean slab and the free adsorbate, and is negative for binding. A member that reacted in every start, or in effect in its lowest structure, is missing. Reactions weren't searched for and no barrier was calculated, so a member with no remark on a lower product may be only metastable too. Members can also differ in their cell, as each one's coverage shows, and unlike surfaces in their slab's thickness and in how fully they're ended. The methods beyond DFT are single points on r²SCAN+rVV10's structures. The RPA takes the whole slab and PBEsol's orbitals, and rSE adds renormalised single excitations. A CCSD(T)-corrected value is RPA+rSE's on the slab, or failing that r²SCAN+rVV10's, plus CCSD(T)'s difference from it on a capped cluster."], "members": [{"member": "amorphous Al₂O₃ with 7.2 F per nm²", "note": "0.9 per nm²; S bonded to the surface's Al at 2.50 Å, hydrogen-bonded, with 1 Al–F bond of the slab opened; counted from a metastable form of the clean slab; in r²SCAN+rVV10 its class is unchecked against measurements; in RPA+rSE its class is unchecked against measurements", "RPA+rSE": -0.87, "RPA": -0.75, "r²SCAN+rVV10": -0.9, "rev-vdW-DF2": -0.86, "RPBE-D3": -0.89, "HSE06-D3": -0.94, "ωB97M-V": -0.86}, {"member": "amorphous Al₂O₃ with 7.2 OH per nm²", "note": "0.9 per nm²; hydrogen-bonded; counted from a metastable form of the clean slab; in r²SCAN+rVV10 its class is unchecked against measurements; in RPA+rSE its class is unchecked against measurements", "RPA+rSE": -0.55, "RPA": -0.41, "r²SCAN+rVV10": -0.62, "rev-vdW-DF2": -0.59, "RPBE-D3": -0.6, "HSE06-D3": -0.65, "ωB97M-V": -0.53}], "agreement": {"margin": 0.05, "all methods": {"on_each_member's_sign": {"agree": 2, "disagree": 0}, "on_each_pair's_order": {"agree": 1, "disagree": 0}}, "RPA against RPA+rSE": {"on_each_member's_sign": {"agree": 2, "disagree": 0}, "on_each_pair's_order": {"agree": 1, "disagree": 0}, "mean_difference": 0.13, "mean_absolute_difference_as_percent_of_the_mean_size": 18.3, "mean_absolute_difference_in_changes_between_members_as_percent_of_their_mean_size": 6.3}, "r²SCAN+rVV10 against RPA+rSE": {"on_each_member's_sign": {"agree": 2, "disagree": 0}, "on_each_pair's_order": {"agree": 1, "disagree": 0}, "mean_difference": -0.05, "mean_absolute_difference_as_percent_of_the_mean_size": 7.0, "mean_absolute_difference_in_changes_between_members_as_percent_of_their_mean_size": 12.5}, "rev-vdW-DF2 against RPA+rSE": {"on_each_member's_sign": {"agree": 2, "disagree": 0}, "on_each_pair's_order": {"agree": 1, "disagree": 0}, "mean_difference": -0.015, "mean_absolute_difference_as_percent_of_the_mean_size": 3.5, "mean_absolute_difference_in_changes_between_members_as_percent_of_their_mean_size": 15.6}, "RPBE-D3 against RPA+rSE": {"on_each_member's_sign": {"agree": 2, "disagree": 0}, "on_each_pair's_order": {"agree": 1, "disagree": 0}, "mean_difference": -0.035, "mean_absolute_difference_as_percent_of_the_mean_size": 4.9, "mean_absolute_difference_in_changes_between_members_as_percent_of_their_mean_size": 9.4}, "HSE06-D3 against RPA+rSE": {"on_each_member's_sign": {"agree": 2, "disagree": 0}, "on_each_pair's_order": {"agree": 1, "disagree": 0}, "mean_difference": -0.085, "mean_absolute_difference_as_percent_of_the_mean_size": 12.0, "mean_absolute_difference_in_changes_between_members_as_percent_of_their_mean_size": 9.4}, "ωB97M-V against RPA+rSE": {"on_each_member's_sign": {"agree": 2, "disagree": 0}, "on_each_pair's_order": {"agree": 1, "disagree": 0}, "mean_difference": 0.015, "mean_absolute_difference_as_percent_of_the_mean_size": 2.1, "mean_absolute_difference_in_changes_between_members_as_percent_of_their_mean_size": 3.1}}}]}